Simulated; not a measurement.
{"series": "Reactions of Nb(CH3)3Cl2 in the gas: abstraction at C–H", "what_changes": "the other molecule", "about": "These values are gathered from the members' own records, and the series may have further members that aren't given here. A pair of members is compared in the methods that have both. The methods disagree on it if two put it in opposite orders, each by more than any stated margin, and it's otherwise too close to tell if one is within that margin. Signs are counted likewise. A percentage is null where the mean size is within the margin. Agreement between methods doesn't show that they're right.", "quantities": [{"quantity": "the reaction's enthalpy at 298 K, in kJ/mol", "methods_and_checks": ["Single points in def2-TZVPD in PySCF, on ωB97X-D3(BJ) structures (or in a few cases ωB97X-V's) that the learned potential OrbMol-v2 proposed, with harmonic thermal terms. Each is one reaction of free molecules in the gas, which was listed by rule, and the pair may react faster in another way. Against measurements on small molecules, ωB97M-V missed three of our five marks. Its reaction enthalpies are off by 7 kJ/mol on average (8%) in 27 cases with no transition metal, which passed, and by 20 (24%) in 14 with one, which missed. Its 16 rates of abstraction are off threefold on average, which passed. Its 12 other rates are off twentyfold, and their changes between like cases by 106%, which missed. The worst are its only two of transition metals: Ti(NMe2)4 with NH3 is ten million times too slow, for no known reason, and Fe(CO)4 with H2, which changes spin, 20,000 times too fast. Its 20 activation energies are off by 7 kJ/mol (42%), which missed. In that order CCSD(T), which lacks that Ti case, is off by 6%, 16%, elevenfold, eightfold and 21%. Four more cases have no calculated rate. Nearly all the rates are of silanes and germanes, and none is of Mo, W, Ru, Rh or Ir, nor of an exchange between centres, a silylation, an addition to an oxo or a transfer of O."], "members": [{"member": "Nb(CH3)3Cl2 + CH3 → Nb(CH2)(CH3)2Cl2 + CH4", "note": "Its own record has doubts.", "ωB97M-V": -33.6, "PW6B95-D3(BJ)": -39.6, "PBE0-D3(BJ)": -35.3, "r²SCAN-D4": -34.2}, {"member": "Nb(CH3)3Cl2 + Cl → Nb(CH2)(CH3)2Cl2 + HCl", "note": "Its own record has doubts.", "ωB97M-V": -26.0, "PW6B95-D3(BJ)": -29.2, "PBE0-D3(BJ)": -31.9, "r²SCAN-D4": -42.3}, {"member": "Nb(CH3)3Cl2 + H → Nb(CH2)(CH3)2Cl2 + H2", "note": "Its own record has doubts.", "ωB97M-V": -26.0, "PW6B95-D3(BJ)": -31.4, "PBE0-D3(BJ)": -24.2, "r²SCAN-D4": -43.0}, {"member": "Nb(CH3)3Cl2 + NH2 → Nb(CH2)(CH3)2Cl2 + NH3", "note": "Its own record has doubts.", "ωB97M-V": -41.9, "PW6B95-D3(BJ)": -44.7, "PBE0-D3(BJ)": -43.8, "r²SCAN-D4": -44.4}, {"member": "Nb(CH3)3Cl2 + O → Nb(CH2)(CH3)2Cl2 + OH (O as a triplet)", "note": "Its own record has doubts.", "ωB97M-V": -24.6, "PW6B95-D3(BJ)": -26.4, "PBE0-D3(BJ)": -31.8, "r²SCAN-D4": -49.1}, {"member": "Nb(CH3)3Cl2 + OH → Nb(CH2)(CH3)2Cl2 + H2O", "note": "Its own record has doubts.", "ωB97M-V": -84.4, "PW6B95-D3(BJ)": -86.8, "PBE0-D3(BJ)": -87.1, "r²SCAN-D4": -92.6}], "agreement": {"margin": 4.0, "all methods": {"on_each_member's_sign": {"agree": 6, "disagree": 0}, "on_each_pair's_order": {"agree": 6, "disagree": 5, "too_close_to_tell": 4}}, "PW6B95-D3(BJ) against ωB97M-V": {"on_each_member's_sign": {"agree": 6, "disagree": 0}, "on_each_pair's_order": {"agree": 12, "disagree": 0, "too_close_to_tell": 3}, "mean_difference": -3.6, "mean_absolute_difference_as_percent_of_the_mean_size": 9.1, "mean_absolute_difference_in_changes_between_members_as_percent_of_their_mean_size": 8.6}, "PBE0-D3(BJ) against ωB97M-V": {"on_each_member's_sign": {"agree": 6, "disagree": 0}, "on_each_pair's_order": {"agree": 10, "disagree": 0, "too_close_to_tell": 5}, "mean_difference": -2.93, "mean_absolute_difference_as_percent_of_the_mean_size": 9.0, "mean_absolute_difference_in_changes_between_members_as_percent_of_their_mean_size": 16.5}, "r²SCAN-D4 against ωB97M-V": {"on_each_member's_sign": {"agree": 6, "disagree": 0}, "on_each_pair's_order": {"agree": 6, "disagree": 4, "too_close_to_tell": 5}, "mean_difference": -11.5, "mean_absolute_difference_as_percent_of_the_mean_size": 29.2, "mean_absolute_difference_in_changes_between_members_as_percent_of_their_mean_size": 48.3}}}, {"quantity": "the enthalpy of the fastest path's highest saddle over the free reactants at 298 K, in kJ/mol", "methods_and_checks": ["Single points in def2-TZVPD in PySCF, on ωB97X-D3(BJ) structures (or in a few cases ωB97X-V's) that the learned potential OrbMol-v2 proposed, with harmonic thermal terms. Each is one reaction of free molecules in the gas, which was listed by rule, and the pair may react faster in another way. Against measurements on small molecules, ωB97M-V missed three of our five marks. Its reaction enthalpies are off by 7 kJ/mol on average (8%) in 27 cases with no transition metal, which passed, and by 20 (24%) in 14 with one, which missed. Its 16 rates of abstraction are off threefold on average, which passed. Its 12 other rates are off twentyfold, and their changes between like cases by 106%, which missed. The worst are its only two of transition metals: Ti(NMe2)4 with NH3 is ten million times too slow, for no known reason, and Fe(CO)4 with H2, which changes spin, 20,000 times too fast. Its 20 activation energies are off by 7 kJ/mol (42%), which missed. In that order CCSD(T), which lacks that Ti case, is off by 6%, 16%, elevenfold, eightfold and 21%. Four more cases have no calculated rate. Nearly all the rates are of silanes and germanes, and none is of Mo, W, Ru, Rh or Ir, nor of an exchange between centres, a silylation, an addition to an oxo or a transfer of O."], "members": [{"member": "Nb(CH3)3Cl2 + CH3 → Nb(CH2)(CH3)2Cl2 + CH4", "note": "Its own record has doubts.", "ωB97M-V": 35.2, "PW6B95-D3(BJ)": 21.2, "PBE0-D3(BJ)": 17.1, "r²SCAN-D4": 15.1}, {"member": "Nb(CH3)3Cl2 + Cl → Nb(CH2)(CH3)2Cl2 + HCl", "note": "Its own record has doubts.", "ωB97M-V": -15.2, "PW6B95-D3(BJ)": -26.7, "PBE0-D3(BJ)": -35.8, "r²SCAN-D4": -51.1}, {"member": "Nb(CH3)3Cl2 + H → Nb(CH2)(CH3)2Cl2 + H2", "note": "Its own record has doubts.", "ωB97M-V": 25.6, "PW6B95-D3(BJ)": 13.7, "PBE0-D3(BJ)": 10.1, "r²SCAN-D4": -6.9}, {"member": "Nb(CH3)3Cl2 + NH2 → Nb(CH2)(CH3)2Cl2 + NH3", "note": "Its own record has doubts.", "ωB97M-V": 23.1, "PW6B95-D3(BJ)": 13.7, "PBE0-D3(BJ)": 7.2, "r²SCAN-D4": 0.9}, {"member": "Nb(CH3)3Cl2 + O → Nb(CH2)(CH3)2Cl2 + OH (O as a triplet)", "note": "Its own record has doubts.", "ωB97M-V": 14.0, "PW6B95-D3(BJ)": 4.7, "PBE0-D3(BJ)": -2.4, "r²SCAN-D4": -26.8}, {"member": "Nb(CH3)3Cl2 + OH → Nb(CH2)(CH3)2Cl2 + H2O", "note": "Its own record has doubts.", "ωB97M-V": -4.8, "PW6B95-D3(BJ)": -15.1, "PBE0-D3(BJ)": -18.5, "r²SCAN-D4": -30.5}], "agreement": {"margin": 4.0, "all methods": {"on_each_member's_sign": {"agree": 3, "disagree": 2, "too_close_to_tell": 1}, "on_each_pair's_order": {"agree": 13, "disagree": 0, "too_close_to_tell": 2}}, "PW6B95-D3(BJ) against ωB97M-V": {"on_each_member's_sign": {"agree": 6, "disagree": 0}, "on_each_pair's_order": {"agree": 14, "disagree": 0, "too_close_to_tell": 1}, "mean_difference": -11.1, "mean_absolute_difference_as_percent_of_the_mean_size": 56.3, "mean_absolute_difference_in_changes_between_members_as_percent_of_their_mean_size": 9.1}, "PBE0-D3(BJ) against ωB97M-V": {"on_each_member's_sign": {"agree": 5, "disagree": 0, "too_close_to_tell": 1}, "on_each_pair's_order": {"agree": 14, "disagree": 0, "too_close_to_tell": 1}, "mean_difference": -16.7, "mean_absolute_difference_as_percent_of_the_mean_size": 85.0, "mean_absolute_difference_in_changes_between_members_as_percent_of_their_mean_size": 12.1}, "r²SCAN-D4 against ωB97M-V": {"on_each_member's_sign": {"agree": 3, "disagree": 2, "too_close_to_tell": 1}, "on_each_pair's_order": {"agree": 13, "disagree": 0, "too_close_to_tell": 2}, "mean_difference": -29.5, "mean_absolute_difference_as_percent_of_the_mean_size": 150.3, "mean_absolute_difference_in_changes_between_members_as_percent_of_their_mean_size": 43.0}}}]}